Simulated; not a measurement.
{"formula": "ZrTaSn", "space_group": "I4/mmm", "property": "Bader charges", "method": {"name": "r²SCAN, with Bader's analysis of the density", "program": "our DFT code", "known_error": "In our tests on over 100 crystals, our DFT code's and VASP's mean charges of an element differed by 0.01 e in the median, and by about 0.3 e at most, in perchlorates, where our DFT code's match a calculation with all the electrons."}, "notes": ["A Bader charge is not an oxidation state: in a salt it's usually smaller, and in an alloy it also counts how the atoms share the space.", "Our own script averages the atoms' charges, and gives any maximum of the density on a bond between two like atoms of a non-metal or metalloid to those atoms.", "Electrons between the atoms, as in an electride, count as an atom's unless the density has a maximum there.", "The values leave out spin–orbit coupling."], "values": {"mean_charges_e": {"Zr": 1.31, "Ta": 0.19, "Sn": -1.5}, "mean_basin_volumes_Å3": {"Zr": 16.7, "Ta": 19.1, "Sn": 27.7}}, "structure": {"cell": {"a": 4.052, "c": 15.465}, "sites": [["Zr", "4e", 0, 0, 0.1713], ["Ta", "4c", 0, 0.5, 0], ["Sn", "4e", 0, 0, 0.3631]], "relaxed_in": "r²SCAN", "starting_structure": "a guess, made by putting other elements into a known structure and scaling its cell"}, "ground_state": {"method": "r²SCAN", "program": "our DFT code", "energy_above_hull_meV_per_atom": 23, "magnetic_order": "none"}, "run_times": {"this_property": ["Our DFT code, r²SCAN single point with Bader charges (6 atoms, 800 k-points): 21 s on 4 vCPUs (AMD EPYC)."]}}